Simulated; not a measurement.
{"formula": "Bi3As", "space_group": "R3m", "property": "Bader charges", "method": {"name": "r²SCAN+rVV10, with Bader's analysis of the density", "program": "our DFT code", "known_error": "In our tests on over 100 crystals, our DFT code's and VASP's mean charges of an element differed by 0.01 e in the median, and by about 0.3 e at most, in perchlorates, where our DFT code's match a calculation with all the electrons."}, "notes": ["Sites are numbered by element in the order of the structure's list, and are given only where an element's atoms differ by 0.05 e or more.", "A Bader charge is not an oxidation state: in a salt it's usually smaller, and in an alloy it also counts how the atoms share the space.", "Our own script averages the atoms' charges, and gives any maximum of the density on a bond between two like atoms of a non-metal or metalloid to those atoms.", "Electrons between the atoms, as in an electride, count as an atom's unless the density has a maximum there.", "The values leave out spin–orbit coupling."], "caution": "The crystal's structure or ground state is in some doubt; see the notes after the results.", "values": {"mean_charges_e": {"Bi": 0.18, "As": -0.53}, "charges_of_unlike_sites_e": {"Bi1": 0.42, "Bi2": -0.11, "Bi3": 0.22}, "mean_basin_volumes_Å3": {"Bi": 32.7, "As": 28.4}}, "structure": {"cell": {"a": 4.342, "c": 23.261}, "sites": [["Bi", "3a", 0, 0, 0], ["Bi", "3a", 0, 0, 0.2251], ["Bi", "3a", 0, 0, 0.4853], ["As", "3a", 0, 0, 0.7253]], "relaxed_in": "r²SCAN+rVV10", "starting_structure": "a guess, made by putting other elements into another crystal's structure, and relaxing or resizing it with learned potentials"}, "ground_state": {"method": "r²SCAN+rVV10", "program": "our DFT code", "energy_above_hull_meV_per_atom": 38, "magnetic_order": "none"}, "notes_on_the_results": {"notes": ["The remaining notes are on the crystal's structure and ground state.", "Learned potentials relaxed some other structures of this formula and put them higher, and DFT didn't calculate them, so one may still be lower."]}, "run_times": {"this_property": ["Our DFT code, r²SCAN+rVV10 single point with Bader charges (4 atoms, 2,025 k-points): 36 s on 4 vCPUs (AMD EPYC)."]}}